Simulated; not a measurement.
{"material": "amorphous Ge₃₈S₆₂", "family": "chalcogenide glasses", "design": {"Ge": 38, "As": 0, "Sb": 0, "Si": 0, "Ga": 0, "chalcogens": {"S": 100}}, "nominal_atomic_percent": {"Ge": 38, "S": 62.0}, "method": "One small cell of this glass, which a learned potential quenched from the melt. r²SCAN-D3 in the DFT code relaxed the atoms without spin, in a cell whose volume the potential had set, and HSE06 was run on the result. A gap lies between a cell's highest filled and lowest empty levels at Γ. The gap without tail states leaves about four orbitals per hundred atoms out of each band. The formation energy is from the elements' crystals, with no correction. The quench is many orders of magnitude faster than any real melt's, and the glass has no hydrogen or pores, so a deposited film may be denser or lighter. This composition may crystallise or unmix when it is really melted. In tests r²SCAN-D3 lowered the potential's resting cells by 20 to 75 meV/atom, so the potential's structures are approximate.", "check_against_measurements": "None of these values has been checked against measurements.", "atoms_in_the_cell": {"Ge": 30, "S": 49}, "shows_crystalline_order": false, "formation_energy_ev_per_atom": -0.272, "r2scan_gap_ev": 1.371, "r2scan_gap_without_tail_states_ev": 2.188, "hse06_gap_ev": 1.872, "hse06_gap_without_tail_states_ev": 2.827, "relaxation": {"converged": true, "steps": 13, "energy_change_ev": -1.269, "largest_force_left_ev_per_angstrom": 0.059}, "structure_from_the_learned_potential": {"cubic_cell_side_angstrom": 12.861, "positions_angstrom": {"Ge": [[11.702, 12.346, 6.435], [0.991, 3.6, 7.29], [5.04, 12.426, 10.11], [1.536, 6.702, 11.948], [4.495, 1.486, 5.917], [8.678, 2.81, 3.47], [4.373, 4.715, 9.201], [3.119, 9.822, 11.254], [6.948, 4.05, 6.123], [1.93, 1.667, 6.011], [11.04, 6.71, 10.047], [8.441, 9.798, 2.022], [4.831, 6.897, 11.875], [6.584, 0.656, 7.051], [1.823, 3.718, 9.738], [5.335, 8.794, 3.636], [12.742, 1.766, 12.609], [12.661, 9.147, 7.241], [2.036, 7.277, 2.88], [2.86, 8.588, 5.838], [7.859, 5.54, 9.245], [8.18, 7.578, 12.102], [0.987, 5.747, 6.028], [6.382, 12.101, 3.832], [11.76, 2.414, 4.839], [9.947, 2.272, 0.223], [11.435, 8.97, 0.088], [9.732, 10.437, 9.057], [10.567, 0.449, 10.283], [2.907, 0.38, 11.864]], "S": [[11.656, 3.699, 0.041], [6.692, 6.106, 12.847], [0.953, 1.998, 4.02], [10.036, 11.393, 11.194], [8.155, 2.99, 1.234], [11.501, 10.253, 5.702], [4.303, 8.86, 12.859], [7.702, 9.645, 12.781], [5.366, 1.264, 3.816], [10.733, 3.893, 3.578], [11.656, 3.069, 7.001], [10.58, 9.232, 2.228], [1.715, 11.374, 12.082], [4.6, 6.964, 9.644], [0.917, 5.571, 3.783], [3.261, 0.873, 9.685], [8.194, 11.995, 2.498], [0.635, 7.488, 1.008], [9.899, 4.744, 9.556], [10.134, 12.783, 8.078], [2.993, 6.509, 6.575], [2.021, 1.92, 0.353], [7.478, 8.267, 3.345], [7.892, 7.727, 9.899], [9.084, 1.915, 11.053], [8.161, 2.315, 6.827], [6.965, 0.14, 9.217], [3.27, 5.437, 12.552], [5.018, 9.073, 5.828], [7.228, 11.689, 5.879], [12.13, 7.015, 6.793], [7.477, 5.984, 7.101], [11.973, 9.834, 9.222], [4.257, 6.966, 2.806], [5.035, 12.741, 12.325], [4.841, 10.79, 2.788], [4.742, 3.715, 6.468], [11.249, 0.581, 0.952], [10.266, 6.824, 12.511], [1.935, 9.737, 7.47], [7.287, 4.575, 4.021], [12.69, 1.156, 10.433], [1.668, 9.133, 4.038], [1.636, 8.359, 10.494], [6.423, 3.976, 9.979], [0.896, 12.818, 7.105], [10.79, 0.434, 4.642], [4.566, 10.315, 9.597], [0.305, 5.391, 10.568]]}}, "structure_relaxed_by_dft": {"cubic_cell_side_angstrom": 12.861, "positions_angstrom": {"Ge": [[11.77, 12.336, 6.481], [0.956, 3.63, 7.455], [5.074, 12.464, 10.118], [1.686, 6.579, 12.015], [4.357, 1.509, 5.87], [8.605, 2.609, 3.506], [4.093, 4.927, 9.781], [3.14, 9.772, 11.298], [6.77, 4.025, 5.988], [1.831, 1.681, 6.205], [10.502, 6.845, 9.785], [8.24, 10.125, 1.742], [4.993, 7.029, 11.978], [6.454, 0.626, 6.897], [1.674, 3.678, 9.917], [5.384, 8.857, 3.607], [12.724, 1.726, 12.629], [12.856, 9.119, 7.275], [2.23, 7.071, 2.967], [3.061, 8.52, 5.917], [7.64, 5.356, 9.24], [8.167, 7.801, 11.974], [1.24, 5.672, 6.109], [6.161, 12.204, 3.687], [11.73, 2.419, 4.896], [9.926, 2.19, 0.224], [11.427, 9.682, 12.605], [9.932, 10.271, 8.82], [10.695, 0.225, 10.384], [2.99, 0.368, 11.909]], "S": [[11.641, 3.628, 0.011], [6.868, 6.245, 0.023], [0.96, 1.919, 4.182], [9.938, 11.105, 11.156], [8.187, 3.005, 1.18], [11.522, 10.223, 5.834], [4.201, 8.827, 0.143], [7.413, 9.801, 12.534], [5.061, 1.28, 3.709], [10.701, 3.796, 3.605], [11.686, 3.036, 7.08], [10.421, 9.93, 1.83], [1.825, 11.346, 12.147], [4.852, 7.111, 9.768], [1.269, 5.297, 3.883], [3.326, 0.948, 9.734], [7.786, 12.281, 2.149], [0.866, 7.21, 1.122], [9.615, 4.679, 9.911], [10.185, 12.69, 8.189], [3.226, 6.462, 6.657], [2.019, 1.865, 0.377], [7.57, 8.612, 3.264], [8.005, 7.648, 9.718], [9.099, 1.579, 11.08], [7.938, 2.322, 6.839], [6.931, 12.789, 9.003], [3.558, 5.292, 12.34], [5.213, 8.984, 5.828], [7.162, 11.776, 5.639], [12.375, 6.993, 6.786], [7.332, 5.882, 7.105], [12.18, 9.857, 9.244], [4.468, 6.917, 2.829], [5.153, 12.858, 12.331], [4.58, 10.804, 2.908], [4.57, 3.663, 6.336], [11.282, 0.456, 0.901], [10.337, 7.45, 12.264], [2.108, 9.795, 7.414], [7.213, 4.497, 3.92], [12.77, 1.02, 10.482], [1.791, 8.917, 4.111], [1.738, 8.231, 10.539], [6.114, 3.913, 10.05], [0.905, 12.779, 7.296], [10.695, 0.427, 4.828], [4.577, 10.34, 9.689], [0.345, 5.446, 10.628]]}}, "run_times": ["a learned potential's quench at 0.5 K/ps in LAMMPS, 4 melts to a run, 4 runs (400 atoms): 5,753 to 7,668 s each on 4 vCPUs (AMD EPYC, Intel Xeon).", "a learned potential's quench of 6 small cells in LAMMPS (79 atoms): 331 s on 4 vCPUs (AMD EPYC).", "r²SCAN-D3 relaxation, 6 runs (79 atoms): 71 to 224 s each on 16 vCPUs (AMD EPYC, Intel Xeon).", "r²SCAN-D3 single point, 6 runs (79 atoms): 7 to 16 s each on 16 vCPUs (AMD EPYC, Intel Xeon).", "HSE06 single point, 6 runs (79 atoms): 19 to 30 s each on 16 vCPUs (AMD EPYC)."]}